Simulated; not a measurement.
{"formula": "Ac2RuO5", "space_group": "I4/m", "property": "magnetic ground state among collinear orders", "method": {"name": "r²SCAN", "program": "dft", "known_error": "On insulators without a U in our tests, it told rightly whether a magnet has a net moment or is an antiferromagnet in 124 of 135, missed measured ordered moments by 0.4 μB on average, and gave an order to 9 of 22 that really have none."}, "notes": ["The moments are spins alone, and a site's is that within a sphere whose radius is about 0.4 of its atom's shortest bond. That holds only a third to three quarters of a 4d or 5d ion's spin.", "A label such as O2 counts that element's sites, in the structure's order.", "The values with spin–orbit coupling rest on a further run, with no atom moved and the spins started along c. All the others leave it out.", "The magnetic orders were compared without spin–orbit coupling, which is strong on Ru, and can change which is lowest."], "caution": "Some of these results are doubtful; see the notes after them.", "values": {"magnetic_order": "antiferromagnetic", "kind_of_order_is_decided_in_this_method": true, "net_moment_μB_per_formula_unit": 0.0, "site_moments_μB": {"Ru": [0.9, -0.9], "O2": [0.12, -0.12]}, "with_spin_orbit": {"sizes_of_spin_moments_μB": {"Ru": 0.89}}, "without_it_on_the_same_k_points": {"sizes_of_spin_moments_μB": {"Ru": 0.9}}, "list_of_orders": [{"order": "the ground state's order (spins opposed in all of the Ru–Ru pairs at 2.17 Å, all at 3.97 Å and none at 6.56 Å)", "energy_meV_per_magnetic_atom": -87}, {"order": "spins opposed in all of the Ru–Ru pairs at 2.17 Å, all at 3.97 Å and half at 6.56 Å", "energy_meV_per_magnetic_atom": -86}, {"order": "spins opposed in all of the Ru–Ru pairs at 2.17 Å, none at 3.97 Å and half at 6.56 Å", "energy_meV_per_magnetic_atom": -85}, {"order": "spins opposed in all of the Ru–Ru pairs at 2.17 Å, all at 3.97 Å and all at 6.56 Å", "energy_meV_per_magnetic_atom": -85}, {"order": "parallel spins (0.5 μB on Ru)", "energy_meV_per_magnetic_atom": 0}]}, "structure": {"cell": {"a": 9.194, "c": 6.145}, "sites": [["Ac", "8h", 0.1066, 0.315, 0], ["Ru", "4e", 0, 0, 0.321], ["O", "4d", 0, 0.5, 0.25], ["O", "16i", 0.0912, 0.8182, 0.2487]], "relaxed_in": "r²SCAN", "starting_structure": "a guess, made by putting other elements into another crystal's structure, and relaxing or resizing it with learned potentials"}, "ground_state": {"method": "r²SCAN", "program": "dft", "energy_above_hull_meV_per_atom": 0}, "notes_on_the_results": {"notes": ["By their coarse meshes of k-points, the list's energies can be several meV off.", "Spins are opposed in all of the Ru–Ru pairs at 2.20 Å.", "This is the lowest state found from ten collinear starts. The list's distances and energies, per Ru, are from rougher runs with fewer k-points, on the structure relaxed from parallel spins. With the two compared states relaxed and with the full k-points, this state lies 90 meV per Ru below parallel spins. The list leaves out further states, from −0.4 up.", "Without a U, the gap in r²SCAN of a compound with moments on an open d shell can be several times too narrow."]}}